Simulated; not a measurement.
{"formula": "Sr3As4S9", "space_group": "Pna2_1", "property": "Bader charges", "method": {"name": "r²SCAN, with Bader's analysis of the density", "program": "our DFT code", "known_error": "In our tests on over 100 crystals, our DFT code's and VASP's mean charges of an element differed by 0.01 e in the median, and by about 0.3 e at most, in perchlorates, where our DFT code's match a calculation with all the electrons."}, "notes": ["Sites are numbered by element in the order of the structure's list, and are given only where an element's atoms differ by 0.05 e or more.", "A Bader charge is not an oxidation state: in a salt it's usually smaller, and in an alloy it also counts how the atoms share the space.", "Our own script averages the atoms' charges, and gives any maximum of the density on a bond between two like atoms of a non-metal or metalloid to those atoms.", "The remaining notes are on the crystal's structure and ground state.", "The gap in r²SCAN is typically 20 to 30% too narrow, by our tests."], "structure": {"cell": {"a": 15.735, "b": 24.022, "c": 4.174}, "sites": [["Sr", "4a", 0.0562, 0.2302, 0], ["Sr", "4a", 0.1275, 0.0479, 0.0187], ["Sr", "4a", 0.1729, 0.6748, 0.5047], ["As", "4a", 0.0334, 0.3812, 0.4273], ["As", "4a", 0.0917, 0.8939, 0.9057], ["As", "4a", 0.1528, 0.5215, 0.9249], ["As", "4a", 0.2387, 0.3227, 0.4261], ["S", "4a", 0.0431, 0.1363, 0.4814], ["S", "4a", 0.0391, 0.7014, -0.0018], ["S", "4a", 0.0504, 0.5757, 0.5653], ["S", "4a", 0.0656, 0.9606, 0.5505], ["S", "4a", 0.1346, 0.3474, 0.0601], ["S", "4a", 0.1466, 0.8172, 0.5839], ["S", "4a", 0.2064, 0.2316, 0.4857], ["S", "4a", 0.2166, 0.4738, 0.5551], ["S", "4a", 0.2461, 0.5942, 0.0016]], "relaxed_in": "r²SCAN", "starting_structure": "a guess, made by putting other elements into another crystal's structure, and relaxing or resizing it with learned potentials"}, "values": {"mean_charges_e": {"Sr": 1.56, "As": 0.9, "S": -0.92}, "charges_of_unlike_sites_e": {"S1": -1.05, "S2": -1.1, "S3": -0.73, "S4": -0.96, "S5": -0.71, "S6": -0.76, "S7": -1.05, "S8": -0.8, "S9": -1.1}, "mean_basin_volumes_Å3": {"Sr": 18.9, "As": 19.2, "S": 29.0}}, "ground_state": {"method": "r²SCAN", "program": "our DFT code", "energy_above_hull_meV_per_atom": 5, "magnetic_order": "none"}, "run_times": {"this_property": ["Our DFT code, r²SCAN single point with Bader charges (64 atoms, 28 k-points): 2.2 min on 16 vCPUs (Intel Xeon)."]}}